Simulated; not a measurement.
{"series": "Adsorption of ZrCp(NMe2)3 on H-ended (100) faces", "what_changes": "the semiconductor", "about": "These values are gathered from the members' own records, and the series may have further members that aren't given here. A pair of members is compared in the methods that have both. The methods disagree on it if two put it in opposite orders, each by more than any stated margin, and it's otherwise too close to tell if one is within that margin. Signs are counted likewise. A percentage is null where the mean size is within the margin. Agreement between methods doesn't show that they're right.", "quantities": [{"quantity": "adsorption energy, in eV", "methods_and_checks": ["Plane-wave PAW DFT, with one adsorbate in a periodic slab's cell. A learned potential proposed the poses, r²SCAN+rVV10 relaxed the best, and the other functionals took its lowest structure, which they relaxed again on metals and left as it was elsewhere, so another form may be lower in them. Each value is for the lowest structure found in which the adsorbate stays whole, counted from the clean slab and the free adsorbate, and is negative for binding. A member that reacted in every start, or in effect in its lowest structure, is missing. Reactions weren't searched for and no barrier was calculated, so a member with no remark on a lower product may be only metastable too. Members can also differ in their cell, as each one's coverage shows, and unlike surfaces in their slab's thickness and in how fully they're ended."], "members": [{"member": "Si(100)-(2×1), with one H on each dimer atom", "note": "0.8 per nm²; no bond to the surface; its class is unchecked against measurements", "r²SCAN+rVV10": -0.68, "rev-vdW-DF2": -0.64, "RPBE-D3": -0.62, "HSE06-D3": -0.82, "ωB97M-V": -0.82}, {"member": "Si₀.₅Ge₀.₅(100)-(2×1), with one H on each dimer atom", "note": "0.8 per nm²; no bond to the surface; its class is unchecked against measurements", "r²SCAN+rVV10": -0.7, "rev-vdW-DF2": -0.64, "RPBE-D3": -0.64, "HSE06-D3": -0.85, "ωB97M-V": -0.83}, {"member": "Ge(100)-(2×1), with one H on each dimer atom", "note": "0.8 per nm²; no bond to the surface; the search also met a lower product of a reaction, at -1.01 eV in r²SCAN+rVV10; its class is unchecked against measurements", "r²SCAN+rVV10": -0.71, "rev-vdW-DF2": -0.61, "RPBE-D3": -0.64, "HSE06-D3": -0.86, "ωB97M-V": -0.83}], "agreement": {"margin": 0.05, "all methods": {"on_each_member's_sign": {"agree": 3, "disagree": 0}, "on_each_pair's_order": {"agree": 0, "disagree": 0, "too_close_to_tell": 3}}, "rev-vdW-DF2 against r²SCAN+rVV10": {"on_each_member's_sign": {"agree": 3, "disagree": 0}, "on_each_pair's_order": {"agree": 0, "disagree": 0, "too_close_to_tell": 3}, "mean_difference": 0.0667, "mean_absolute_difference_as_percent_of_the_mean_size": 9.6, "mean_absolute_difference_in_changes_between_members_as_percent_of_their_mean_size": null}, "RPBE-D3 against r²SCAN+rVV10": {"on_each_member's_sign": {"agree": 3, "disagree": 0}, "on_each_pair's_order": {"agree": 0, "disagree": 0, "too_close_to_tell": 3}, "mean_difference": 0.0633, "mean_absolute_difference_as_percent_of_the_mean_size": 9.1, "mean_absolute_difference_in_changes_between_members_as_percent_of_their_mean_size": null}, "HSE06-D3 against r²SCAN+rVV10": {"on_each_member's_sign": {"agree": 3, "disagree": 0}, "on_each_pair's_order": {"agree": 0, "disagree": 0, "too_close_to_tell": 3}, "mean_difference": -0.147, "mean_absolute_difference_as_percent_of_the_mean_size": 21.1, "mean_absolute_difference_in_changes_between_members_as_percent_of_their_mean_size": null}, "ωB97M-V against r²SCAN+rVV10": {"on_each_member's_sign": {"agree": 3, "disagree": 0}, "on_each_pair's_order": {"agree": 0, "disagree": 0, "too_close_to_tell": 3}, "mean_difference": -0.13, "mean_absolute_difference_as_percent_of_the_mean_size": 18.7, "mean_absolute_difference_in_changes_between_members_as_percent_of_their_mean_size": null}}}]}